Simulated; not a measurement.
{"property": "segregation of a dopant, solute or vacancy to a planar fault", "host": "Mo", "host_structure": "bcc", "fault": "top of the slip by 1/2[1 -1 1] on (1 1 0)", "guest": "P on a site of Mo", "series": ["Guests on sites of Mo at the top of the slip by 1/2[1 -1 1] on (1 1 0) in bcc Mo"], "definition": "A segregation energy is that of the cell with the guest at a site, less that with it at the reference, 10.1 Å from the fault's middle. A negative one means that the fault binds the guest. The crystal has slipped by 0.50 of the vector, where its energy is highest, so a negative one lowers the barrier to slip.", "method": "r²SCAN, with plane waves and PAW, in a fixed periodic cell of 120 sites, in which the faults lie 22 Å apart and the guest 8.9 Å from its images. The learned potential PET-MAD, which knows no charge, relaxed 15 starts, with the guest or its neighbours pushed off each site. r²SCAN relaxed every atom, from each ideal site, keeping each start's symmetry, with each atomic plane's centre held sideways. The plane waves faded out smoothly about a cutoff of 450 eV, with Gaussian smearing of 0.2 eV, and energies are taken to zero width. It was relaxed on 4×3×1 k-points, and its energy is on 7×6×2 (generalised). The DFT code's search for lower electronic states ran on each final structure, on the coarser mesh, and included magnetic ones. PBEsol and RPBE repeated the main sites as single points on r²SCAN's structures, at 300 and 300 eV. The structures were scaled by 0.993 for PBEsol and 1.008 for RPBE, which brings the pure host to that functional's own volume. There is no spin–orbit coupling, and no vibration or temperature. Neighbours are listed out to 3.33 Å, or to 1.22 times the nearest one's distance if that is more.", "known_errors": "These segregation energies haven't been checked against measurements. Wider or longer cells, or denser k-meshes, moved the energies of ten substitutional solutes in nonmagnetic elemental metals by 0.005 eV (5%) on average, and at most by 0.02. Larger cells weren't tried in compounds. A search with three times the starts and no symmetry changed one of 13 cases drawn at random, none of them an interstitial, by over 0.01 eV. That was Ni in TiN, by 0.06, which can leave its site in several directions. A metal's expansion is an estimate, corrected by the finer mesh's stress and a guessed stiffness, and can differ by 0.05 Å from its relaxed structure's.", "doubts": ["Some of these results are doubtful; see the notes after them."], "segregation_energy_on_the_site_nearest_the_fault's_middle_eV": {"r2SCAN": -1.001, "PBEsol": -0.922, "RPBE": -0.914}, "agreement": "The methods agree on the sign. They span 0.087, or 9% of their mean size.", "sites": [{"height_ang": -1.21, "segregation_energy_eV": {"r2SCAN": -1.001, "PBEsol": -0.922, "RPBE": -0.914}, "r2SCAN": {"without_the_guest": {"neighbours_ang": "2 Mo at 2.723, 4 Mo at 2.729, 2 Mo at 2.787, 2 Mo at 3.145, 2 Mo at 3.151", "bader_charge_e": -0.01}, "neighbours_ang": "1 Mo at 2.597, 1 Mo at 2.605, 1 Mo at 2.685, 1 Mo at 2.695, 2 Mo at 2.710, 1 Mo at 2.733, 1 Mo at 2.742, 2 Mo at 3.061, 1 Mo at 3.164, 1 Mo at 3.181", "move_off_the_site_ang": 0.12, "bader_charge_e": -1.06, "segregation_on_the_coarser_mesh_eV": -1.061}}, {"height_ang": -3.44, "segregation_energy_eV": {"r2SCAN": 0.031, "PBEsol": 0.033, "RPBE": 0.029}, "r2SCAN": {"without_the_guest": {"neighbours_ang": "4 Mo at 2.723, 4 Mo at 2.729, 4 Mo at 3.146, 2 Mo at 3.151", "bader_charge_e": 0.0}, "neighbours_ang": "2 Mo at 2.683, 3 Mo at 2.719, 1 Mo at 2.723, 2 Mo at 2.728, 2 Mo at 3.125, 2 Mo at 3.132, 2 Mo at 3.157", "move_off_the_site_ang": 0.0, "bader_charge_e": -1.04, "segregation_on_the_coarser_mesh_eV": -0.019}}, {"height_ang": -5.66, "segregation_energy_eV": {"r2SCAN": 0.002}, "r2SCAN": {"without_the_guest": {"neighbours_ang": "2 Mo at 2.723, 6 Mo at 2.729, 2 Mo at 3.146, 4 Mo at 3.152", "bader_charge_e": 0.0}, "neighbours_ang": "2 Mo at 2.712, 4 Mo at 2.720, 2 Mo at 2.727, 2 Mo at 3.123, 1 Mo at 3.127, 1 Mo at 3.132, 2 Mo at 3.149", "move_off_the_site_ang": 0.0, "bader_charge_e": -1.03, "segregation_on_the_coarser_mesh_eV": -0.02}}, {"height_ang": -7.89, "segregation_energy_eV": {"r2SCAN": -0.028}, "r2SCAN": {"without_the_guest": {"neighbours_ang": "8 Mo at 2.729, 6 Mo at 3.151", "bader_charge_e": 0.0}, "neighbours_ang": "2 Mo at 2.712, 6 Mo at 2.722, 2 Mo at 3.127, 2 Mo at 3.134, 2 Mo at 3.151", "move_off_the_site_ang": 0.01, "bader_charge_e": -1.04, "segregation_on_the_coarser_mesh_eV": -0.04}}, {"height_ang": -10.11, "role": "the reference", "stands_at_eV": 0.0, "r2SCAN": {"without_the_guest": {"neighbours_ang": "8 Mo at 2.729, 6 Mo at 3.151", "bader_charge_e": 0.0}, "neighbours_ang": "2 Mo at 2.713, 2 Mo at 2.720, 4 Mo at 2.723, 2 Mo at 3.127, 2 Mo at 3.133, 1 Mo at 3.148, 1 Mo at 3.154", "move_off_the_site_ang": 0.01, "bader_charge_e": -1.04}}], "change_in_the_fault's_energy_for_each_percent_of_those_sites_mJ_per_m2": {"about": "It's an estimate for dilute guests spread at random, with no segregation. One part sums the energies on the 6 atomic planes of Mo nearest the fault, and is uncertain by about 3.8, from the reference alone. The other is from the fault's own stress, as each per cent changes the lattice by −0.09%, taken as alike along all axes.", "r2SCAN": -46.1, "its_parts": {"from_the_sites": -44.2, "from_the_lattice": -2.0}}, "relaxation_volume_at_the_reference_from_the_cell's_pressure_r2SCAN_ang3": -4.3, "clean_fault_r2SCAN": {"energy_mJ_per_m2": 1555, "expansion_along_the_normal_ang": 0.18, "volume_for_each_site_ang3": 15.77}, "perfect_crystal_r2SCAN": {"space_group": "Im-3m (229)", "unstrained_cell_to_which_the_indices_refer": {"a_ang": 3.151, "b_ang": 3.151, "c_ang": 3.151, "alpha": 90.0, "beta": 90.0, "gamma": 90.0}, "bulk_modulus_at_fixed_shape_and_sites_GPa": 272}, "structures_r2SCAN": {"about": "The atoms are those nearest the guest, in Å from it, with z along the fault's normal.", "cell_ang": [[7.277, -5.145, 0.0], [1.819, 10.291, 0.0], [0.455, -1.286, 22.457]], "at_a_height_of_-1.21_ang": ["P 0.000 0.000 0.000", "Mo 0.885 1.282 -2.078", "Mo -0.899 -1.290 -2.076", "Mo 2.683 -0.005 0.101", "Mo -2.693 -0.007 0.106", "Mo -0.904 2.549 0.122", "Mo 0.890 -2.559 0.122", "Mo 1.300 -0.053 2.404", "Mo -1.319 0.051 2.403", "Mo 1.816 -1.292 -2.095", "Mo -1.828 1.285 -2.093", "Mo 1.817 2.587 0.125", "Mo -1.834 -2.595 0.126", "Mo 0.468 2.638 2.576", "Mo -0.482 -2.645 2.576", "Mo 2.265 -2.588 2.533", "Mo -2.281 2.586 2.531", "Mo -0.007 -0.004 -4.318", "Mo 3.635 1.282 -2.093", "Mo -0.011 3.857 -2.095", "Mo -0.004 -3.863 -2.094", "Mo -3.650 -1.288 -2.092", "Mo 3.631 -2.579 0.115", "Mo 4.064 0.012 2.519", "Mo 3.174 2.562 2.555", "Mo -3.185 -2.576 2.556", "Mo -0.459 1.275 4.728", "Mo 0.446 -1.281 4.729"], "at_the_reference": ["P 0.000 0.000 0.000", "Mo 0.905 1.282 -2.211", "Mo -0.909 -1.286 -2.212", "Mo 0.906 1.281 2.220", "Mo 2.722 -0.002 0.004", "Mo -0.910 -1.284 2.222", "Mo -0.910 2.567 0.007", "Mo 0.906 -2.568 0.005", "Mo -2.724 -0.002 0.006", "Mo -1.811 1.277 -2.205", "Mo 1.810 -1.282 -2.207", "Mo 1.807 -1.282 2.215", "Mo -1.810 1.279 2.216", "Mo 1.817 2.570 0.006", "Mo -1.819 -2.576 0.006", "Mo -0.001 -0.002 -4.442", "Mo -0.004 3.858 -2.215", "Mo 3.638 1.282 -2.216", "Mo -3.641 -1.286 -2.215", "Mo 0.003 -3.862 -2.215", "Mo -0.002 -0.002 4.454", "Mo 3.640 1.281 2.225", "Mo -0.005 3.858 2.226", "Mo 3.637 -2.575 0.006", "Mo 0.003 -3.862 2.224", "Mo -3.641 -1.285 2.226"]}, "notes_on_the_results": {"doubts": ["The two farthest sites differ by 0.028 eV, or 3% of the largest energy near the fault, so the reference is that uncertain."]}, "run_times": ["r²SCAN relaxation of the perfect crystal, in the DFT code (1 atoms): 13 s on 8 vCPUs (AMD EPYC).", "r²SCAN single points of the perfect crystal, in the DFT code (10 atoms): 82 s on 8 vCPUs (AMD EPYC).", "r²SCAN relaxations and single points along a slip, in the DFT code (10 atoms): 1,217 s on 16 vCPUs (AMD EPYC).", "a search of a guest's sites and forms on the learned potential PET-MAD (120 atoms): 43 s on 16 vCPUs (AMD EPYC).", "r²SCAN runs of the wide cell without a guest, in the DFT code, 2 runs (120 atoms): 337 to 1,211 s each on 16 vCPUs (AMD EPYC).", "r²SCAN relaxation and single point of a guest at one site, in the DFT code, 5 runs (120 atoms): 2,195 to 3,373 s each on 16 vCPUs (Intel Xeon).", "PBEsol search for the perfect crystal's volume, in the DFT code (1 atoms): 5 s on 8 vCPUs (AMD EPYC).", "PBEsol single points on r²SCAN's structures, in the DFT code, 3 runs (120 atoms): 558 to 748 s each on 16 vCPUs (AMD EPYC).", "RPBE search for the perfect crystal's volume, in the DFT code (1 atoms): 6 s on 8 vCPUs (AMD EPYC).", "RPBE single points on r²SCAN's structures, in the DFT code, 3 runs (120 atoms): 582 to 668 s each on 16 vCPUs (AMD EPYC)."]}